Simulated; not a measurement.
{"formula": "YAgMo2O8", "space_group": "C2/m", "property": "Bader charges", "method": {"name": "r²SCAN, with Bader's analysis of the density", "program": "our DFT code", "known_error": "In our tests on over 100 crystals, our DFT code's and VASP's mean charges of an element differed by 0.01 e in the median, and by about 0.3 e at most, in perchlorates, where our DFT code's match a calculation with all the electrons."}, "notes": ["Sites are numbered by element in the order of the structure's list, and are given only where an element's atoms differ by 0.05 e or more.", "A Bader charge is not an oxidation state: in a salt it's usually smaller, and in an alloy it also counts how the atoms share the space.", "Our own script averages the atoms' charges, and gives any maximum of the density on a bond between two like atoms of a non-metal or metalloid to those atoms.", "The remaining notes are on the crystal's structure and ground state.", "r²SCAN puts Cu's and Ag's filled d levels too high, so such a compound's gap is typically 0.8 to 1.5 eV too narrow, and can close."], "values": {"mean_charges_e": {"Ag": 0.76, "Y": 2.34, "Mo": 2.81, "O": -1.09}, "charges_of_unlike_sites_e": {"O1": -1.15, "O2": -1.16, "O3": -1.02, "O4": -1.02, "O5": -1.17}, "mean_basin_volumes_Å3": {"Ag": 18.8, "Y": 12.0, "Mo": 8.8, "O": 12.9}}, "structure": {"cell": {"a": 9.849, "b": 10.728, "c": 7.231, "beta": 127.52}, "sites": [["Ag", "4i", 0.1862, 0, 0.5108], ["Y", "4g", 0, 0.1906, 0], ["Mo", "4h", 0, 0.3301, 0.5], ["Mo", "4i", 0.2979, 0, 0.0311], ["O", "4i", 0.0623, 0, 0.8713], ["O", "4i", 0.4773, 0, 0.6644], ["O", "8j", 0.0477, 0.2323, 0.352], ["O", "8j", 0.1708, 0.3703, 0.0879], ["O", "8j", 0.2243, 0.375, 0.75]], "relaxed_in": "r²SCAN", "starting_structure": "a guess, made by putting other elements into another crystal's structure, and relaxing or resizing it with learned potentials"}, "ground_state": {"method": "r²SCAN", "program": "our DFT code", "energy_above_hull_meV_per_atom": 0, "magnetic_order": "none"}, "run_times": {"this_property": ["Our DFT code, r²SCAN single point with Bader charges (24 atoms, 5×5×5 k-mesh): 17 s on 16 vCPUs (AMD EPYC)."]}}